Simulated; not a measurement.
{"formula": "Ti2Pd3Au6", "space_group": "C2/m", "property": "plasma frequency and Fermi velocity", "method": {"name": "r²SCAN", "program": "The DFT code and BoltzTraP2 26.3.1", "known_error": "In our tests on 28 metals, its plasma frequencies missed the measured ones by 13% in the median and were mostly too high, most of all in the magnets Fe and FeSn, at 1.7 and 2.6 times the measured."}, "notes": ["BoltzTraP2 interpolated the bands from 845 irreducible k-points. The sums over the Fermi surface are at 300 K, without spin–orbit coupling. The plasma frequency is Drude's, unscreened. All electrons are taken to have one mean free path λ, which isn't calculated. Correlations that make electrons heavier are left out."], "structure": {"cell": {"a": 9.106, "b": 3.9, "c": 10.408, "beta": 105}, "sites": [["Ti", "4i", 0.187, 0, 0.2784], ["Pd", "2a", 0, 0, 0], ["Pd", "4i", 0.0961, 0, 0.6414], ["Au", "4i", 0.2761, 0, 0.904], ["Au", "4i", 0.3623, 0, 0.5463], ["Au", "4i", 0.4585, 0, 0.1842]], "relaxed_in": "r²SCAN", "starting_structure": "a guess, made by putting other elements into another crystal's structure, and relaxing or resizing it with learned potentials"}, "values": {"plasma_frequency_eV": 2.92, "rms_fermi_velocity_1e5_m_per_s": 3.49, "resistivity_times_mean_free_path_1e-16_ohm_m2": 21.3, "lowest_plasma_frequency_eV": 2.53, "highest_plasma_frequency_eV": 3.21, "resistivity_times_mean_free_path_along_best_axis_1e-16_ohm_m2": 18.4, "resistivity_times_mean_free_path_along_worst_axis_1e-16_ohm_m2": 28.1}, "ground_state": {"method": "r²SCAN", "program": "dft", "energy_above_hull_meV_per_atom": 0, "magnetic_order": "none"}, "notes_on_the_results": {"notes": ["The plasma frequency is 3.21 eV at 12° from the normal to the bc plane, 2.99 along b and 2.53 at 12° from c, with a root mean square of 2.92. On their own k-mesh, these sums have 0.44 states per eV and atom at the Fermi level.", "The resistivity times λ is 18.4 × 10⁻¹⁶ Ω m² at 4° from the normal to the bc plane, 19.8 along b and 28.1 at 4° from c, with a harmonic mean of 21.3."]}, "run_times": {"this_property": ["r²SCAN single point with band energies, 5 runs (11 atoms, 288 k-points): from 13 s (bands at 134 k-points) to 32 s (bands at 845 k-points) on 16 vCPUs (AMD EPYC), summing to 1.9 min.", "BoltzTraP2, band interpolation and Boltzmann transport, 3 runs (11 atoms, 6 bands): from 2 s (134 irreducible k-points) to 4 s (845 irreducible k-points) on 4 vCPUs (Intel Xeon), summing to 9 s.", "Together these used 31 vCPU-minutes."]}}